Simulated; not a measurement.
{"formula": "Fr2AgAlCl6", "space_group": "Fm-3m", "property": "Bader charges", "method": {"name": "r²SCAN+rVV10, with Bader's analysis of the density", "program": "our DFT code", "known_error": "In our tests on over 100 crystals, our DFT code's and VASP's mean charges of an element differed by 0.01 e in the median, and by about 0.3 e at most, in perchlorates, where our DFT code's match a calculation with all the electrons."}, "notes": ["A Bader charge is not an oxidation state: in a salt it's usually smaller, and in an alloy it also counts how the atoms share the space.", "Our own script averages the atoms' charges, and gives any maximum of the density on a bond between two like atoms of a non-metal or metalloid to those atoms.", "The values leave out spin–orbit coupling.", "The remaining notes are on the crystal's structure and ground state.", "Nearly all the compounds of Fr from which the hull is built are copies of like elements' compounds, so a missing competing phase is likelier than usual.", "r²SCAN+rVV10 puts Cu's and Ag's filled d levels too high, so such a compound's gap is typically 1 to 2 eV too narrow, and can close."], "structure": {"cell": {"a": 10.221}, "sites": [["Fr", "8c", 0.25, 0.25, 0.25], ["Ag", "4a", 0, 0, 0], ["Al", "4b", 0.5, 0.5, 0.5], ["Cl", "24e", 0.27, 0, 0]], "relaxed_in": "r²SCAN+rVV10", "starting_structure": "a guess, made by putting other elements into another crystal's structure, with its cell estimated from like compounds, by learned potentials and a fit to DFT's volumes"}, "values": {"mean_charges_e": {"Fr": 0.88, "Ag": 0.67, "Al": 2.46, "Cl": -0.82}, "mean_basin_volumes_Å3": {"Fr": 37.6, "Ag": 19.3, "Al": 4.4, "Cl": 28.0}}, "ground_state": {"method": "r²SCAN+rVV10", "program": "our DFT code", "energy_above_hull_meV_per_atom": 12, "magnetic_order": "none"}, "run_times": {"this_property": ["Our DFT code, r²SCAN+rVV10 single point with Bader charges (10 atoms, 5×5×5 k-mesh): 32 s on 4 vCPUs (Intel Xeon)."]}}